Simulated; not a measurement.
{"reaction": "TiCpCl3 + Al(CH3)3 → Ti(CH3)Cl3 + Al(CH3)2Cp", "what": "Exchange of ligands in the gas: Cp on Ti changes places with CH3 on the Al of Al(CH3)3.", "abbreviations": {"Cp": "cyclopentadienyl, C5H5"}, "about": "One reaction of two uncharged molecules in the gas. The first is a precursor for atomic layer or chemical vapour deposition, a fragment of one or the product of its earlier exchanges, and the other a co-reactant, etchant, by-product or radical that it may meet. Such reactions run where doses overlap, and are only analogues of those on a surface. The reaction was listed by rule, so the same pair may react faster in another way, and its molecules may never have been made. Each is taken as a monomer, though some, such as BH3 and many of Al's, dimerise. Formulas show which atoms are joined, and no multiple bonds.", "method": {"program": "PySCF 2.15.1, in Gaussian basis sets with density fitting. Elements beyond Kr have scalar-relativistic core potentials, and lighter ones no relativity.", "search": "The learned potential OrbMol-v2 searched each molecule's shapes, conformers and spins. It sought the path from random guesses with the bonds half made, and by drawing the free molecules together, and followed each saddle down on both sides. Isomers of one complex are taken to interconvert freely.", "structures": "The lowest few forms of each molecule and the lowest path's saddles were relaxed in ωB97X-D3(BJ), in def2-TZVP with def2-SVP on C and H. So were that path's intermediates, and the reactants' complex and the deepest one where the potential binds them by over 34 kJ/mol, in one whole spin. That functional also gave the harmonic vibrations (by finite differences), the dipoles, the Mayer bond orders and the Hirshfeld charges, whose free atoms are spherical, spin-restricted Hartree–Fock ones.", "energies": "Single points on those structures in def2-TZVPD, with no counterpoise correction. ωB97M-V is the main method, and each molecule has the spin that is lowest in it. Open shells are unrestricted, and so is a singlet saddle, pair's complex or molecule with a partly filled d shell, where ωB97X-D3(BJ) finds that lower. Those states were tested for stability only in that functional, from which the others start. The d⁰ molecules of Cr, Ru and Os were tested too, unless a doubt says otherwise, but are taken as open shells only where all four functionals prefer that by 8 kJ/mol or more, since exact exchange favours it. Other singlet molecules are restricted and untested. r²SCAN has no exact exchange, and usually puts barriers too low. Spin–orbit coupling is left out, but for the levels of free O, OH and halogen atoms, which are from separate first-order PBE0 runs in our DFT code.", "CCSD(T)": "On restricted Hartree–Fock orbitals with a frozen core, in def2-TZVPP, plus MP2's change on going to def2-QZVPP. It isn't extrapolated to a complete basis. Transition metals' outer s and p shells, and the d shells of Ga to Br and In to I, are correlated in these valence bases with no counterpoise correction, which overbinds their saddles and complexes (by up to 26 kJ/mol, or 39%, in a few tests in MP2).", "thermal_terms": "Ideal gases at 1 bar, of rigid rotors with unscaled harmonic vibrations, each in one conformer. The entropy of modes under about 100 cm⁻¹ is damped by Grimme's formula. All the methods share these terms.", "rates": "Transition-state theory from the free reactants over each saddle, with Eckart's tunnelling. That is in series with their meeting, as hard spheres 5 Å across, and with the products' parting, by detailed balance with such a meeting (or for a single product, with its falling apart at kT/h). They're forward rates, in the limit of high pressure, with any complex in a steady state. An error of 10 kJ/mol changes one eightfold at 300 °C. The shared entropies' error can be tenfold too, and isn't in the spread."}, "known_errors": ["Against measurements on small molecules, ωB97M-V missed three of our five marks. Its reaction enthalpies are off by 7 kJ/mol on average (8%) in 27 cases with no transition metal, which passed, and by 20 (24%) in 14 with one, which missed. Its 16 rates of abstraction are off threefold on average, which passed. Its 12 other rates are off twentyfold, and their changes between like cases by 106%, which missed. The worst are its only two of transition metals: Ti(NMe2)4 with NH3 is ten million times too slow, for no known reason, and Fe(CO)4 with H2, which changes spin, 20,000 times too fast. Its 20 activation energies are off by 7 kJ/mol (42%), which missed. In that order CCSD(T), which lacks that Ti case, is off by 6%, 16%, elevenfold, eightfold and 21%. Four more cases have no calculated rate. Nearly all the rates are of silanes and germanes, and none is of Mo, W, Ru, Rh or Ir, nor of an exchange between centres, a silylation, an addition to an oxo or a transfer of O.", "In 47 random cases with a rate, most of them small, a separate search from other random starts gave one over ten times higher in 1 (2%), by 300,000 times, and over ten times lower in 2.", "DFT refines only the potential's lowest saddle for a stage, unless that fails. "], "molecules": {"TiCpCl3": {"spin": "singlet", "reacting_bonds": ["Ti–C 2.32 Å, order 0.43; summed over that group's 5 donor atoms, 2.13"], "dipole_D": 4.82, "symmetry_number": 1}, "Al(CH3)3": {"spin": "singlet", "reacting_bonds": ["Al–C 1.96 Å, order 1.05"], "dipole_D": 0.01, "symmetry_number": 6}, "Ti(CH3)Cl3": {"spin": "singlet", "reacting_bonds": ["Ti–C 2.01 Å, order 1.20"], "dipole_D": 1.74, "symmetry_number": 3}, "Al(CH3)2Cp": {"spin": "singlet", "reacting_bonds": ["Al–C 2.26 Å, order 0.42; summed over that group's 5 donor atoms, 1.88"], "charges_e": ["Al +0.50"], "dipole_D": 0.93, "symmetry_number": 1}}, "reaction_enthalpy_at_298_K_kJ_mol": {"ωB97M-V": 94.3, "PW6B95-D3(BJ)": 98.1, "PBE0-D3(BJ)": 97.0, "r²SCAN-D4": 92.3, "CCSD(T)": 114.9, "range": "22.6 kJ/mol, 23% of their mean size", "signs": "agree"}, "of_which_zero_point_kJ_mol": -3.5, "reaction_entropy_at_298_K_J_mol_K": 0.4, "ωB97M-V_reaction_free_energy_at_1_bar_kJ_mol": {"100 °C": 93.9, "200 °C": 93.6, "300 °C": 93.1, "400 °C": 92.6}, "paths": [{"whole_spin": "singlet", "tries": 192, "path": "The lowest found. A lower one may exist.", "stages": [{"saddle_between": "the reactants' complex and an intermediate with both the old and the new bonds, by descents on the potential, whose saddle is like this one", "imaginary_mode_cm-1": "147i", "enthalpy_over_the_free_reactants_at_298_K_kJ_mol": {"ωB97M-V": 156.8, "PW6B95-D3(BJ)": 132.8, "PBE0-D3(BJ)": 139.4, "r²SCAN-D4": 135.0, "range": "24.0 kJ/mol, 17% of their mean size", "signs": "agree"}, "of_which_zero_point_kJ_mol": 7.0, "entropy_at_298_K_J_mol_K": -223.0, "parting": ["Ti–C 2.37 Å, order 0.42; summed over that group's 5 donor atoms, 1.35", "Al–C 2.03 Å, order 0.69"], "forming": ["Ti–C 2.42 Å, order 0.54", "Al–C 2.28 Å, order 0.34; summed over that group's 5 donor atoms, 0.45"], "other_bonds_between_the_two": ["Ti–Al 2.87 Å, order 0.19"], "charge_on_the_first_reactants_atoms_e": -0.01, "structure_Å": "Ti 0.00 0.00 0.00; C 1.44 0.36 2.00; H 2.35 0.88 1.72; C 1.34 -1.02 2.37; H 2.21 -1.65 2.60; C 0.00 -1.27 2.77; H -0.40 -2.23 3.09; C -0.73 -0.09 2.59; H -1.80 0.04 2.76; C 0.17 0.94 2.17; H -0.08 1.98 2.01; Cl 1.14 1.85 -0.59; Cl 0.12 -0.56 -2.18; Cl -2.05 0.79 -0.13; Al 1.43 -2.42 0.57; C -0.53 -2.36 0.03; H -1.41 -1.72 -0.17; H -0.85 -3.00 0.87; H -0.43 -2.97 -0.89; C 1.73 -4.17 1.36; H 2.77 -4.29 1.71; H 1.07 -4.38 2.21; H 1.56 -4.97 0.62; C 2.81 -1.54 -0.49; H 3.77 -1.67 0.04; H 2.71 -0.46 -0.71; H 2.90 -2.04 -1.47"}, {"saddle_between": "an intermediate with both the old and the new bonds and the products' complex, by descents in DFT", "imaginary_mode_cm-1": "60i", "enthalpy_over_the_free_reactants_at_298_K_kJ_mol": {"ωB97M-V": 110.0, "PW6B95-D3(BJ)": 115.1, "PBE0-D3(BJ)": 104.1, "r²SCAN-D4": 102.3, "range": "12.8 kJ/mol, 12% of their mean size", "signs": "agree"}, "of_which_zero_point_kJ_mol": -1.6, "entropy_at_298_K_J_mol_K": -182.1, "parting": ["Ti–C 3.81 Å, order 0.02", "Al–C 2.54 Å, order 0.28"], "forming": ["Ti–C 2.03 Å, order 1.09", "Al–C 2.03 Å, order 0.76; summed over that group's 5 donor atoms, 1.01"], "charge_on_the_first_reactants_atoms_e": -0.11, "structure_Å": "Ti 0.00 0.00 0.00; C 2.67 2.63 -3.16; H 3.38 2.85 -3.97; C 3.16 2.35 -1.81; H 4.05 1.75 -1.58; C 2.30 2.91 -0.89; H 2.38 2.82 0.19; C 1.27 3.63 -1.61; H 0.44 4.16 -1.14; C 1.50 3.51 -2.96; H 0.91 3.95 -3.76; Cl -0.87 1.80 0.84; Cl -1.37 -1.68 0.06; Cl 1.96 -0.52 0.75; Al 1.92 0.88 -3.84; C 0.26 0.34 -1.98; H 0.93 1.22 -1.90; H -0.68 0.58 -2.50; H 0.73 -0.59 -2.36; C 0.59 0.97 -5.27; H 1.06 1.28 -6.21; H -0.21 1.70 -5.05; H 0.11 -0.01 -5.45; C 3.09 -0.67 -3.60; H 2.65 -1.60 -3.98; H 3.36 -0.82 -2.54; H 4.04 -0.52 -4.14"}], "lowest_complexes_found": [{"what": "the reactants' complex", "enthalpy_over_the_free_reactants_at_298_K_kJ_mol": {"ωB97M-V": -39.4, "PW6B95-D3(BJ)": -41.3, "PBE0-D3(BJ)": -39.3, "r²SCAN-D4": -36.2, "range": "5.1 kJ/mol, 13% of their mean size", "signs": "agree"}, "entropy_at_298_K_J_mol_K": -187.5, "parting": ["Ti–C 2.31 Å, order 0.47; summed over that group's 5 donor atoms, 2.24", "Al–C 1.97 Å, order 1.05"], "forming": ["Ti–C 4.14 Å, order 0.00", "Al–C 3.87 Å, order 0.00"], "other_bonds_between_the_two": ["Cl–Al 2.56 Å, order 0.30"], "charge_on_the_first_reactants_atoms_e": 0.25}, {"what": "an intermediate with both the old and the new bonds", "enthalpy_over_the_free_reactants_at_298_K_kJ_mol": {"ωB97M-V": 118.8, "PW6B95-D3(BJ)": 99.0, "PBE0-D3(BJ)": 97.1, "r²SCAN-D4": 94.0, "range": "24.8 kJ/mol, 24% of their mean size", "signs": "agree"}, "entropy_at_298_K_J_mol_K": -203.8, "parting": ["Ti–C 2.65 Å, order 0.34; summed over that group's 5 donor atoms, 0.55", "Al–C 2.02 Å, order 0.67"], "forming": ["Ti–C 2.34 Å, order 0.59", "Al–C 2.06 Å, order 0.64; summed over that group's 5 donor atoms, 1.00"], "other_bonds_between_the_two": ["Ti–Al 2.72 Å, order 0.27", "Ti–C 2.47 Å, order 0.47"], "charge_on_the_first_reactants_atoms_e": -0.09}]}], "rates": {"°C": [100, 200, 300, 400], "log10_rate_constant_cm3_per_molecule_and_s": {"ωB97M-V": [-39.9, -35.0, -31.7, -29.4], "PW6B95-D3(BJ)": [-36.6, -32.4, -29.6, -27.6], "PBE0-D3(BJ)": [-37.5, -33.1, -30.2, -28.1], "r²SCAN-D4": [-36.9, -32.6, -29.8, -27.7], "range": [3.3, 2.6, 2.1, 1.8]}, "ωB97M-V_log10_chance_per_collision": [-30.4, -25.5, -22.3, -20.0], "ωB97M-V_limited_at_300_°C_by": "a saddle", "ωB97M-V_tunnelling_factor_at_the_highest_saddle": [1.0, 1.0, 1.0, 1.0]}, "doubts": ["Some of these results are doubtful; see the notes after them."], "notes_on_the_results": {"doubts": ["DFT didn't confirm the potential's lowest saddle for a stage of the singlet path, so the one given is from its next, which was up to 39 kJ/mol higher."]}, "run_times": ["search over shapes, conformers and spins, with the learned potential OrbMol-v2, 4 runs (8 to 19 atoms): 20 to 73 s each on 4 vCPUs (AMD EPYC, Intel Xeon).", "ωB97X-D3(BJ) relaxations and vibrations, and single points in four functionals, in PySCF, 3 runs (8 to 19 atoms): 237 to 940 s each on 8 vCPUs (AMD EPYC).", "ωB97X-D3(BJ) relaxations and vibrations, and single points in four functionals, in PySCF (13 atoms): 320 s on 4 vCPUs (AMD EPYC).", "search for a reaction's path, with the learned potential OrbMol-v2, 2 runs (27 atoms): 1,071 to 1,280 s each on 16 vCPUs (AMD EPYC, Intel Xeon).", "ωB97X-D3(BJ) saddle search and vibrations, and single points in four functionals, in PySCF, 2 runs (27 atoms): 4,515 to 19,109 s each on 16 vCPUs (AMD EPYC, Intel Xeon).", "ωB97X-D3(BJ) relaxation of a complex, its vibrations, and single points in four functionals, in PySCF, 2 runs (27 atoms): 4,084 to 4,914 s each on 16 vCPUs (AMD EPYC).", "CCSD(T) in a triple-zeta basis, and MP2 in that and a quadruple-zeta one, in PySCF (14 atoms): 2,905 s on 32 vCPUs (AMD EPYC).", "CCSD(T) in a triple-zeta basis, and MP2 in that and a quadruple-zeta one, in PySCF, 2 runs (8 to 13 atoms): 398 to 796 s each on 8 vCPUs (AMD EPYC).", "CCSD(T) in a triple-zeta basis, and MP2 in that and a quadruple-zeta one, in PySCF (19 atoms): 1,857 s on 16 vCPUs (AMD EPYC)."]}